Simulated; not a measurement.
{"material": "Fmmm Rb₂P₃(001) on F-43m AgI(100)", "family": "junctions of semiconductors and insulators", "design": {"substrate": "AgI", "film": "Rb2P3", "fit": 1}, "method": "One abrupt interface between two stoichiometric slabs in vacuum, at 0 K, with the film strained to the substrate. Indices are on the axes of each space group's standard setting. Each crystal was relaxed beforehand in r²SCAN+rVV10 in VASP. The learned potential PET-MAD ranked its faces and endings, and with D3 chose the arrangement, and but for magnetic metals and some other magnets set the film's thinning and inner displacements and each slab's far face, which DFT holds as they are. r²SCAN+rVV10 in our DFT code (PAW, 480 eV, dipole correction) relaxed up to 6 Å on each side of the interface, and the same atoms of each slab alone, for up to three pairs of endings. The values are those of the pair with the highest work of separation less the cost of its two cuts, which is the potential's less what the bare slabs gain in DFT. Band edges are those of the unstrained bulk crystals in HSE06, plus any spin–orbit shift from r²SCAN in VASP, lined up by the atoms' potentials in each slab's middle, and followed to the interface along any field there.", "check_against_measurements": {"summary": "The valence offsets were compared with published measurements on 103 pairs, whatever face was measured, and the conduction offsets on 40, many of them derived from measured gaps. They were 0.91 and 0.93 eV off (root mean square). Half of the valence offsets were within 0.38 eV, but 19 missed by over 1 eV, and the worst by 3.9 eV. Sorted afterwards, those with a face that is said to be made neutral by a partly filled plane, or with a warning of a field, did no better than predicting no change, and those with a gap of over 6 eV were about 1.2 eV off. The work and the dipole are unchecked. About a fifth of the library was added after this comparison: most of its magnets, ordered alloys and semimetals, every crystal of over 24 atoms, and those with Pr, Nd or a noble gas.", "properties": {"valence offset": {"bar": "missed, with a mean error in a change of 0.92 eV, against a bar of 0.35 and 1.76 for predicting no change", "least_change_taken_as_resolved": "0.95 eV"}, "conduction offset": {"bar": "missed, with a mean error in a change of 0.70 eV, against a bar of 0.35 and 1.42 for predicting no change", "least_change_taken_as_resolved": "0.95 eV"}}}, "known_limit": "An outer plane is only partly filled on Rb₂P₃(001) (which keeps Rb of a plane of Rb₂). Such a face's bare levels may be far from a real surface's, and so may the line-up where the crystals hardly bond. The comparison with measurements didn't count these among its partly filled polar planes. Our DFT code often warns that a k-mesh, which is shifted off Γ, lacks the crystal's symmetry. For 107 bulk crystals with that warning, the HSE06 gaps were within 0.1 eV of VASP's. Its effect on the slabs is untested.", "warnings": ["AgI's bare levels, and so the dipole, are those of its partly filled plane, and may be far from a real surface's.", "Nothing tests whether the two crystals would react, or whether this interface could be grown. Other faces, endings or oxygen contents can give very different values."], "caution": "Some of these results are doubtful; see the notes after them.", "substrate": {"formula": "AgI", "space_group": "F-43m", "lattice_lengths_A": [6.512, 6.512, 6.512], "face": "(100)", "cells_in_the_ending": 2, "outer_planes_before_relaxing": "Ag, I₂ at 1.6 Å", "hse06_gap_eV": 2.28, "r2scan_rvv10_gap_without_spin_orbit_coupling_eV": 1.75, "spin_orbit_coupling_included": true, "bare_ionisation_energy_eV": 6.14, "bare_electron_affinity_eV": 3.86}, "film": {"formula": "Rb2P3", "space_group": "Fmmm", "lattice_lengths_A": [8.96, 9.588, 14.57], "face": "(001)", "cells_in_the_ending": 1, "outer_planes_before_relaxing": "Rb, P at 1.5 Å, P₂ at 2.6 Å", "note": "The lattice lengths are the unstrained crystal's, and the bare levels the strained film's.", "hse06_gap_eV": 1.36, "r2scan_rvv10_gap_without_spin_orbit_coupling_eV": 0.94, "spin_orbit_coupling_included": true, "bare_ionisation_energy_eV": 1.4, "bare_electron_affinity_eV": 0.04}, "fit": "1 cell of Rb₂P₃(001) on 2 of AgI(100), with [1-10] along [001], in 42.4 Å² and 64 atoms; the film is strained by +2.8% and −4.0% in the plane and +0.9% along its normal", "values": {"valence_offset_eV": 1.71, "conduction_offset_eV": 0.79, "work_of_separation_J_per_m2": 0.67, "shortest_distance_across_A": 2.41, "interface_dipole_eV": -3.02, "alignment": "staggered (type II), with the lower conduction edge in AgI and the higher valence edge in Rb₂P₃"}, "standard_errors": {}, "definitions": {"valence_offset_eV": "The film's valence edge less the substrate's.", "conduction_offset_eV": "The film's conduction edge less the substrate's.", "work_of_separation_J_per_m2": "The energy to part the interface into two relaxed slabs, with the film still strained.", "shortest_distance_across_A": "The shortest distance between an atom of the substrate and one of the film.", "interface_dipole_eV": "How far joining raises the film's levels against the substrate's, from where a common vacuum level puts them."}, "search": ["the learned potential PET-MAD, with D3's dispersion, relaxed 32 placings of 2 pairs of endings, and has a work of separation of 0.66 J/m² for this one", "AgI(100) is made neutral by a partly filled outer plane, and ends, before relaxing and in 2 cells of its face, in Ag, I₂ at 1.6 Å", "Rb₂P₃ ends, before relaxing and in one cell of its face, in Rb, P at 1.5 Å, P₂ at 2.6 Å"], "other_endings": ["in the same DFT with AgI ending in I, Ag₂ at 1.6 Å, which ranks 0.17 J/m² behind: valence offset +2.22 eV, conduction offset +1.30 eV, dipole −2.93 eV and work of separation 0.63 J/m² (its joined cell's furthest atom, of Ag, moved 2.90 Å; less sure, for charge in r²SCAN's own bands, a rearranged joined cell and a slab that may have changed form)"], "bonding": "shortest distance across 2.41 Å (P–Ag, the film's atom first); contacts within 1.17 times their covalent radii and 0.7 Å of both atoms' shortest: P–Ag 2.4 per nm² at 2.41 Å, Rb–I 9.4 per nm² at 3.56–3.72 Å, Rb–Ag 4.7 per nm² at 3.97–3.98 Å", "structure": {"cell_A": [[4.605, 4.605, 0.0], [-4.605, 4.605, 0.0], [0.0, 0.0, 60.48]], "symbols": "Ag I I Ag Ag I I Ag Ag I I Ag Ag I I Ag Ag I I Ag Ag I I Ag Rb P P P Rb Rb P P P Rb Rb P P P Rb Rb P P P Rb Rb P P P Rb Rb P P P Rb Rb P P P Rb Rb P P P Rb", "substrate_atoms": 24, "positions_from_the_learned_potential_A": [[-0.03, 0.34, 7.47], [-0.01, 6.92, 6.97], [-0.0, 2.93, 6.8], [2.15, 2.16, 8.45], [2.43, 6.78, 8.45], [-2.31, 4.55, 10.18], [2.31, 4.55, 10.18], [0.0, 0.0, 11.82], [0.0, 4.6, 11.82], [0.0, 6.91, 13.45], [0.0, 2.3, 13.45], [2.3, 2.3, 15.08], [-2.3, 2.3, 15.08], [-2.3, 4.6, 16.71], [2.3, 4.6, 16.71], [0.0, 0.0, 18.34], [0.0, 4.6, 18.34], [0.12, 6.92, 20.02], [-0.1, 2.29, 19.97], [2.33, 2.41, 21.36], [-2.18, 2.33, 21.82], [-2.54, 4.78, 23.22], [1.82, 4.53, 23.24], [-0.5, 3.05, 24.23], [1.88, 4.16, 53.68], [-0.42, 6.47, 52.41], [1.42, 6.46, 51.31], [-2.27, 6.44, 51.32], [4.22, 4.52, 50.24], [-0.46, 3.79, 50.23], [-2.28, 6.48, 49.17], [1.43, 6.44, 49.17], [-0.42, 6.46, 48.07], [-2.73, 4.15, 46.56], [1.88, 4.15, 46.56], [-0.43, 1.84, 45.05], [1.43, 1.86, 43.96], [2.32, 6.44, 43.96], [-0.44, 4.5, 42.89], [-0.41, 8.41, 42.88], [2.32, 6.44, 41.81], [1.43, 1.87, 41.81], [-0.42, 1.85, 40.72], [1.88, 4.15, 39.21], [-2.73, 4.15, 39.22], [-0.43, 6.45, 37.7], [1.43, 6.47, 36.61], [-2.29, 6.44, 36.61], [4.17, 4.5, 35.54], [-0.41, 3.8, 35.54], [-2.28, 6.44, 34.47], [1.43, 6.47, 34.47], [-0.42, 6.46, 33.38], [-2.73, 4.15, 31.86], [1.88, 4.15, 31.87], [-0.43, 1.84, 30.35], [1.43, 1.79, 29.26], [2.33, 6.38, 29.26], [-0.43, 4.41, 27.97], [-0.42, 8.3, 28.32], [2.32, 6.39, 27.13], [1.45, 1.8, 27.13], [-0.42, 1.49, 26.08], [-0.24, 7.16, 24.65]], "relaxed_positions_A": [[-0.03, 0.34, 7.47], [-0.01, 6.92, 6.97], [-0.0, 2.93, 6.8], [2.15, 2.16, 8.45], [2.43, 6.78, 8.45], [-2.31, 4.55, 10.18], [2.31, 4.55, 10.18], [0.0, 0.0, 11.82], [0.0, 4.6, 11.82], [0.0, 6.91, 13.45], [0.0, 2.3, 13.45], [2.3, 2.3, 15.08], [-2.3, 2.3, 15.08], [-2.3, 4.6, 16.71], [2.3, 4.6, 16.71], [0.0, 0.0, 18.34], [0.0, 4.6, 18.34], [0.09, 6.92, 19.98], [-0.11, 2.29, 19.94], [2.31, 2.43, 21.38], [-2.19, 2.31, 21.83], [-2.5, 4.77, 23.17], [1.81, 4.54, 23.22], [-0.53, 3.03, 24.28], [1.91, 4.21, 53.64], [-0.39, 6.52, 52.37], [1.46, 6.52, 51.28], [-2.24, 6.5, 51.28], [4.25, 4.57, 50.2], [-0.43, 3.84, 50.19], [-2.25, 6.54, 49.13], [1.47, 6.49, 49.13], [-0.39, 6.51, 48.03], [-2.7, 4.21, 46.52], [1.91, 4.21, 46.53], [-0.4, 1.9, 45.01], [1.46, 1.92, 43.92], [2.35, 6.49, 43.92], [-0.4, 4.55, 42.85], [-0.38, 8.46, 42.84], [2.35, 6.49, 41.78], [1.47, 1.92, 41.78], [-0.39, 1.91, 40.68], [1.91, 4.21, 39.17], [-2.7, 4.21, 39.18], [-0.4, 6.5, 37.66], [1.46, 6.52, 36.57], [-2.26, 6.49, 36.57], [4.2, 4.55, 35.5], [-0.38, 3.86, 35.5], [-2.25, 6.49, 34.43], [1.47, 6.53, 34.43], [-0.39, 6.51, 33.34], [-2.7, 4.21, 31.83], [1.91, 4.21, 31.83], [-0.4, 1.9, 30.32], [1.45, 1.75, 29.23], [2.35, 6.34, 29.23], [-0.4, 4.41, 27.98], [-0.4, 8.31, 28.38], [2.34, 6.43, 27.09], [1.48, 1.84, 27.08], [-0.39, 1.4, 26.06], [-0.25, 7.22, 24.78]], "largest_force_eV_per_A": 0.031}, "notes_on_the_results": {"warnings": ["The joined cell has rearranged, moving an atom of Ag in AgI by 1.7 Å and an atom of Rb in Rb₂P₃ by 2.7 Å, and another search could end elsewhere.", "Alone, the slab of AgI has rearranged, moving an atom of Ag by 2.2 Å. Its bare levels are that slab's, and the work is measured against it."]}, "run_times": ["structure search with the learned potential PET-MAD and D3 (64 atoms): 137 s on 16 vCPUs (AMD EPYC).", "r²SCAN+rVV10 potentials and edges of a bulk crystal in our DFT code, 2 runs (2 to 10 atoms): 6 to 9 s each on 16 vCPUs (AMD EPYC, Intel Xeon).", "HSE06 band edges of a bulk crystal in our DFT code, 2 runs (2 to 10 atoms): 8 to 11 s each on 16 vCPUs (AMD EPYC).", "r²SCAN+rVV10 relaxation of a slab in our DFT code, 5 runs (24 to 64 atoms): 24 to 276 s each on 16 vCPUs (AMD EPYC, Intel Xeon).", "r²SCAN+rVV10 single point of a slab in our DFT code, 5 runs (24 to 64 atoms): 36 to 208 s each on 16 vCPUs (AMD EPYC, Intel Xeon)."]}